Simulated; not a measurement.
{"formula": "LaAuAs2", "space_group": "Pnma", "property": "orbital make-up of the electronic states", "method": {"name": "r²SCAN, with Löwdin's projections of the states", "program": "our DFT code", "known_error": "In our tests on 61 crystals, our DFT code and VASP agreed within 0.05 eV on a centre and 1 point on a share nine times in ten, but another choice of orbitals often changes a share by 10 to 60% of itself, and typically moves a centre by 0.1 eV, or by 0.3 for an early metal's d and 0.7 for a metal's p."}, "notes": ["Our DFT code projects the states on free atoms' orbitals, made orthogonal by Löwdin's method, and our own script averages over energy, so counts and shares are approximate.", "A shell's centre is the mean energy of the middle 80% of its filled states, over all its element's atoms, and its marks are the means around their 10% and 90% points. Its count includes its share of the bonds, so a formally empty shell has one too.", "Energies are from the Fermi level, and states are counted down to −12 eV, or −17 for La 5d, As 4s and As 4p. A shell may have gaps between its marks, so its centre is a mean and needn't be a level. Weight in a distant band can pull a mark far out, and the centre too.", "Densities of states are of both spins, and are converged to about 5%, except beside narrow peaks and in dips. Those at the Fermi level are averaged over about 0.1 eV, so beside a steep edge they take in its tail.", "The rest of the states lies in shells that aren't named, such as most elements' outer s, or in no orbital, as between the atoms. Most metals' empty p shells aren't projected on, so their neighbours' counts and shares take in part of that weight.", "The d shell of La is wide enough to take in part of the neighbours' states, so its weight in the filled states and at the Fermi level can be too high.", "The f shell of La is empty in the free atom, so its count is mixed in from other states, and its weight in the filled states and at the Fermi level depends much on the projection.", "These states are calculated without spin–orbit coupling, which would split Au 5d."], "values": {"filled_shells": {"La 5d": {"electrons_per_atom": 2.1, "centre_eV": null, "lower_mark_eV": null, "upper_mark_eV": -0.7}, "La 4f": {"electrons_per_atom": 0.2, "centre_eV": -1.66, "lower_mark_eV": -5.6, "upper_mark_eV": -0.4}, "Au 5d": {"electrons_per_atom": 9.7, "centre_eV": -4.45, "lower_mark_eV": -5.8, "upper_mark_eV": -2.3}, "As 4s": {"electrons_per_atom": 1.6, "centre_eV": -10.72, "lower_mark_eV": -12.3, "upper_mark_eV": -6.2}, "As 4p": {"electrons_per_atom": 3.6, "centre_eV": -2.83, "lower_mark_eV": -6.2, "upper_mark_eV": -0.8}}, "states_at_the_fermi_level_per_eV_per_atom": 0.13, "mean_states_per_eV_per_atom_in_ranges_from_the_fermi_level": {"−1.5 to 0 eV": 0.6, "−0.3 to 0 eV": 0.13, "0 to 0.3 eV": 0.1, "0 to 1.5 eV": 0.23}, "shares_at_the_fermi_level_percent": {"As 4p": 58, "La 5d": 17, "Au 5d": 8, "La 4f": 8, "As 4s": 5, "the rest": 4}, "states_at_the_fermi_level_per_eV_per_atom_of_its_element": {"La 5d": 0.083, "La 4f": 0.04, "Au 5d": 0.041, "As 4s": 0.012, "As 4p": 0.15}}, "structure": {"cell": {"a": 21.034, "b": 4.111, "c": 4.224}, "sites": [["La", "4c", 0.1185, 0.25, 0.2169], ["Au", "4c", 0.2471, 0.25, 0.68], ["As", "4c", 0.0028, 0.25, 0.6856], ["As", "4c", 0.3369, 0.25, 0.2244]], "relaxed_in": "r²SCAN", "starting_structure": "a guess, made by putting other elements into another crystal's structure, and relaxing or resizing it with learned potentials"}, "ground_state": {"method": "r²SCAN", "program": "our DFT code", "energy_above_hull_meV_per_atom": 10, "magnetic_order": "none"}, "notes_on_the_results": {"notes": ["Part of La 5d lies far down, among the s bands, which pull its lower mark down to −9.5 eV, and can pull its centre too, which comes out at −2.97 eV, so neither is given as a value.", "Within 1.5 eV of the Fermi level the density of states, per eV and atom and averaged over about 0.1 eV, is highest (0.90) at −0.65 eV. Within 1.5 eV of the Fermi level it is lowest (0.083) at +0.40 eV."]}, "run_times": {"this_property": ["Our DFT code, r²SCAN single point with density of states (16 atoms, 243 k-points, 1,024-point k-mesh for the density of states): 76 s on 16 vCPUs (AMD EPYC)."]}}